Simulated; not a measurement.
{"series": "On bare α-Fe₂O₃(01-12), a reagent converts the oxide: one Fe atom leaves with F ligands, and the rest of the reagent stays", "what_changes": "the reagent", "about": "These values are gathered from the members' own records, and the series may have further members that aren't given here. A pair of members is compared in the methods that have both. The methods disagree on it if two put it in opposite orders, each by more than any stated margin, and it's otherwise too close to tell if one is within that margin. Signs are counted likewise. A percentage is null where the mean size is within the margin. Agreement between methods doesn't show that they're right.", "quantities": [{"quantity": "the energy of the conversion, in eV", "methods_and_checks": ["A model of a step in thermal atomic layer etching. Materials and reagents are varied systematically, so this pair needn't be a known or workable etch. Each value is the energy of its equation's right side less the left, so a large positive one is a very unfavourable step. What isn't in square brackets is a gas. Each gas is the one written molecule, though some would condense or form dimers, as those of Al and Ga do strongly. A conversion counts from the free reagent and the bare surface, so it includes the binding of all that stays. The merely adsorbed reagent may lie far lower, so a negative value doesn't show that the oxide is etched. Plane-wave PAW DFT, with no zero-point terms. Learned potentials proposed the structures, r²SCAN+rVV10 converged them, and any other method is a single point on those. RPBE has no dispersion term, so can put a state that dispersion binds, as it does a large adsorbed molecule, far too high. This sort of step hasn't been checked against measurements on surfaces. With two or more ligands on the atom, one search alone can miss a far lower form. "], "members": [{"member": "NbF₅", "note": "[surface] + NbF₅ → [converted surface, 2 F] + FeF₃. HSE06-D3(BJ) is less sure here.", "r²SCAN+rVV10": 0.26, "HSE06-D3(BJ)": -0.5, "rev-vdW-DF2": 0.81, "RPBE": 0.81, "ωB97M-V": -0.33}, {"member": "SiF₄", "note": "[surface] + SiF₄ → [converted surface, 1 F] + FeF₃. By a learned potential, the surface with 1 Si in place of its Fe atom, and 1 F adsorbed is metastable by about 0.4 eV. HSE06-D3(BJ) is less sure here.", "r²SCAN+rVV10": 2.43, "HSE06-D3(BJ)": 1.78, "rev-vdW-DF2": 2.62, "RPBE": 2.37, "ωB97M-V": 1.96}, {"member": "WF₆", "note": "[surface] + WF₆ → [converted surface, 3 F] + FeF₃. In the converted surface, 1 of the surface's own O has changed site. That state's energy includes this, on which the methods can differ much. HSE06-D3(BJ) is less sure here. Its own record lists a doubt.", "r²SCAN+rVV10": -0.58, "HSE06-D3(BJ)": -1.61, "rev-vdW-DF2": 0.25, "RPBE": -0.05}], "agreement": {"margin": 0.03, "all methods but RPBE": {"on_each_member's_sign": {"agree": 1, "disagree": 2}, "on_each_pair's_order": {"agree": 3, "disagree": 0}}, "all methods": {"on_each_member's_sign": {"agree": 1, "disagree": 2}, "on_each_pair's_order": {"agree": 3, "disagree": 0}}, "HSE06-D3(BJ) against r²SCAN+rVV10": {"on_each_member's_sign": {"agree": 2, "disagree": 1}, "on_each_pair's_order": {"agree": 3, "disagree": 0}, "mean_difference": -0.813, "mean_absolute_difference_as_percent_of_the_mean_size": 74.6, "mean_absolute_difference_in_changes_between_members_as_percent_of_their_mean_size": 12.6}, "rev-vdW-DF2 against r²SCAN+rVV10": {"on_each_member's_sign": {"agree": 2, "disagree": 1}, "on_each_pair's_order": {"agree": 3, "disagree": 0}, "mean_difference": 0.523, "mean_absolute_difference_as_percent_of_the_mean_size": 48.0, "mean_absolute_difference_in_changes_between_members_as_percent_of_their_mean_size": 21.3}, "ωB97M-V against r²SCAN+rVV10": {"on_each_member's_sign": {"agree": 1, "disagree": 1}, "on_each_pair's_order": {"agree": 1, "disagree": 0}, "mean_difference": -0.53, "mean_absolute_difference_as_percent_of_the_mean_size": 39.4, "mean_absolute_difference_in_changes_between_members_as_percent_of_their_mean_size": 5.5}, "RPBE against r²SCAN+rVV10": {"on_each_member's_sign": {"agree": 3, "disagree": 0}, "on_each_pair's_order": {"agree": 3, "disagree": 0}, "mean_difference": 0.34, "mean_absolute_difference_as_percent_of_the_mean_size": 34.9, "mean_absolute_difference_in_changes_between_members_as_percent_of_their_mean_size": 20.3}}}]}